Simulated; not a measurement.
{"material": "Fm-3m Rb₂Se(110) on P-4m2 AlInAs₂(112) [zincblende (110)]", "family": "junctions of semiconductors and insulators", "design": {"substrate": "AlInAs2", "film": "Rb2Se", "fit": 1}, "method": "One abrupt interface between two stoichiometric slabs in vacuum, at 0 K, with the film strained to the substrate. Indices are on the axes of each space group's standard setting. Each crystal was relaxed beforehand in r²SCAN+rVV10 in VASP. The learned potential PET-MAD ranked its faces and endings, and with D3 chose the arrangement, and but for magnetic metals and some other magnets set the film's thinning and inner displacements and each slab's far face, which DFT holds as they are. r²SCAN+rVV10 in our DFT code (PAW, 480 eV, dipole correction) relaxed up to 6 Å on each side of the interface, and the same atoms of each slab alone, for up to three pairs of endings. The values are those of the pair with the highest work of separation less the cost of its two cuts, which is the potential's less what the bare slabs gain in DFT. Band edges are those of the unstrained bulk crystals in HSE06, plus any spin–orbit shift from r²SCAN in VASP, lined up by the atoms' potentials in each slab's middle, and followed to the interface along any field there.", "check_against_measurements": {"summary": "The valence offsets were compared with published measurements on 103 pairs, whatever face was measured, and the conduction offsets on 40, many of them derived from measured gaps. They were 0.91 and 0.93 eV off (root mean square). Half of the valence offsets were within 0.38 eV, but 19 missed by over 1 eV, and the worst by 3.9 eV. Sorted afterwards, those with a face that is said to be made neutral by a partly filled plane, or with a warning of a field, did no better than predicting no change, and those with a gap of over 6 eV were about 1.2 eV off. The work and the dipole are unchecked. About a fifth of the library was added after this comparison: most of its magnets, ordered alloys and semimetals, every crystal of over 24 atoms, and those with Pr, Nd or a noble gas.", "properties": {"valence offset": {"bar": "missed, with a mean error in a change of 0.92 eV, against a bar of 0.35 and 1.76 for predicting no change", "least_change_taken_as_resolved": "0.95 eV"}, "conduction offset": {"bar": "missed, with a mean error in a change of 0.70 eV, against a bar of 0.35 and 1.42 for predicting no change", "least_change_taken_as_resolved": "0.95 eV"}}}, "known_limit": "Our DFT code often warns that a k-mesh, which is shifted off Γ, lacks the crystal's symmetry. For 107 bulk crystals with that warning, the HSE06 gaps were within 0.1 eV of VASP's. Its effect on the slabs is untested.", "warnings": ["AlInAs₂ is a small ordered cell, which stands for a crystal whose mixed atoms are usually disordered. Its gap and band edges may differ from a random one's by a few tenths of an eV.", "Nothing tests how far the two crystals would react in time, or whether this interface could be grown. Other faces, endings or oxygen contents can give very different values."], "caution": "Some of these results are doubtful; see the notes after them.", "substrate": {"formula": "AlInAs2", "space_group": "P-4m2", "lattice_lengths_A": [4.14, 4.14, 5.898], "face": "(112)", "cells_in_the_ending": 1, "outer_planes_before_relaxing": "AlInAs₂, AlInAs₂ at 2.2 Å", "on_the_relaxed_bare_face": "each element's outermost atom lies at a depth of 0.0 Å for As, 0.7 Å for In and 0.8 Å for Al", "hse06_gap_eV": 1.4, "r2scan_rvv10_gap_without_spin_orbit_coupling_eV": 1.22, "spin_orbit_coupling_included": true, "bare_ionisation_energy_eV": 5.35, "bare_electron_affinity_eV": 3.95}, "film": {"formula": "Rb2Se", "space_group": "Fm-3m", "lattice_lengths_A": [7.993, 7.993, 7.993], "face": "(110)", "cells_in_the_ending": 1, "outer_planes_before_relaxing": "Rb₂Se, Rb₂Se at 2.8 Å", "on_the_relaxed_bare_face": "each element's outermost atom lies at a depth of 0.0 Å for Rb and 0.2 Å for Se", "note": "The lattice lengths are the unstrained crystal's, and the bare levels the strained film's.", "hse06_gap_eV": 2.63, "r2scan_rvv10_gap_without_spin_orbit_coupling_eV": 2.12, "spin_orbit_coupling_included": true, "bare_ionisation_energy_eV": 4.16, "bare_electron_affinity_eV": 1.52}, "fit": "1 cell of Rb₂Se(110) on 1 of AlInAs₂(112), with [1-10] along [1-10], in 48.7 Å² and 65 atoms; the film is strained by +4.0% and +3.6% in the plane and −3.0% along its normal", "values": {"valence_offset_eV": -1.32, "conduction_offset_eV": -0.08, "work_of_separation_J_per_m2": 0.71, "shortest_distance_across_A": 2.4, "interface_dipole_eV": -2.51, "alignment": "between types I and II, as the two conduction edges are nearly level"}, "standard_errors": {}, "definitions": {"valence_offset_eV": "The film's valence edge less the substrate's.", "conduction_offset_eV": "The film's conduction edge less the substrate's.", "work_of_separation_J_per_m2": "The energy to part the interface into two relaxed slabs, with the film still strained.", "shortest_distance_across_A": "The shortest distance between an atom of the substrate and one of the film.", "interface_dipole_eV": "How far joining raises the film's levels against the substrate's, from where a common vacuum level puts them."}, "search": ["the learned potential PET-MAD, with D3's dispersion, relaxed 32 placings, and has a work of separation of 0.75 J/m² for this one", "AlInAs₂ ends, before relaxing and in one cell of its face, in AlInAs₂, AlInAs₂ at 2.2 Å", "Rb₂Se ends, before relaxing and in one cell of its face, in Rb₂Se, Rb₂Se at 2.8 Å", "AlInAs₂'s indices are on its ordered cell's axes, and its (112) is the (110) face of its parent zincblende"], "other_endings": [], "bonding": "shortest distance across 2.40 Å (Se–Al, the film's atom first); contacts within 1.17 times their covalent radii and 0.7 Å of both atoms' shortest: Se–Al 2.1 per nm² at 2.40 Å, Rb–As 8.2 per nm² at 3.30–3.87 Å, Rb–In 4.1 per nm² at 3.57–3.95 Å", "structure": {"cell_A": [[5.855, 0.0, 0.0], [0.0, 8.311, 0.0], [0.0, 0.0, 53.76]], "symbols": "As In Al As As In Al As As In Al As As In Al As As In Al As As In Al As As In Al As As In Al As As In Al As As In Al As As In Al As Rb Rb Se Rb Rb Se Rb Rb Se Rb Rb Se Rb Rb Se Rb Rb Se Rb Rb Se", "substrate_atoms": 44, "positions_from_the_learned_potential_A": [[4.31, 1.82, 7.06], [5.43, 4.05, 7.82], [5.42, 8.14, 7.87], [4.11, 6.2, 7.24], [1.46, 8.08, 9.39], [2.95, 1.93, 9.34], [2.93, 6.1, 9.39], [1.48, 4.1, 9.58], [4.37, 6.02, 11.43], [5.83, 8.2, 11.56], [5.84, 4.03, 11.56], [4.35, 2.05, 11.59], [1.46, 3.96, 13.52], [2.93, 6.12, 13.61], [2.93, 1.97, 13.61], [1.46, 8.29, 13.7], [4.39, 1.9, 15.6], [5.85, 4.06, 15.69], [0.0, 8.22, 15.69], [4.39, 6.23, 15.78], [1.46, 8.14, 17.68], [2.93, 2.0, 17.76], [2.93, 6.16, 17.76], [1.46, 4.17, 17.85], [4.39, 6.08, 19.75], [0.0, 8.25, 19.84], [5.85, 4.09, 19.84], [4.39, 2.11, 19.93], [1.46, 4.02, 21.83], [2.93, 6.19, 21.92], [2.93, 2.03, 21.92], [1.46, 0.04, 22.01], [4.36, 1.95, 23.93], [0.01, 4.09, 24.02], [5.84, 8.28, 23.96], [4.41, 6.27, 24.08], [1.53, 8.21, 25.9], [2.97, 2.12, 26.17], [2.92, 6.15, 26.05], [1.42, 4.22, 26.23], [4.1, 6.07, 28.18], [5.38, 8.19, 27.52], [5.77, 4.23, 28.21], [4.42, 2.11, 28.38], [3.14, 2.77, 46.69], [3.14, 6.53, 46.7], [0.21, 4.65, 46.48], [0.22, 6.8, 43.9], [0.22, 2.5, 43.89], [3.14, 0.5, 44.06], [3.15, 2.61, 41.21], [3.14, 6.69, 41.21], [0.22, 4.65, 41.21], [0.22, 6.77, 38.47], [0.22, 2.53, 38.47], [3.15, 0.49, 38.47], [3.15, 2.61, 35.73], [3.14, 6.69, 35.73], [0.22, 4.65, 35.73], [0.2, 6.78, 32.95], [0.38, 2.34, 33.12], [3.22, 0.52, 33.06], [3.63, 3.65, 31.21], [2.22, 8.16, 29.89], [0.78, 4.64, 30.41]], "relaxed_positions_A": [[4.31, 1.82, 7.06], [5.43, 4.05, 7.82], [5.42, 8.14, 7.87], [4.11, 6.2, 7.24], [1.46, 8.08, 9.39], [2.95, 1.93, 9.34], [2.93, 6.1, 9.39], [1.48, 4.1, 9.58], [4.37, 6.02, 11.43], [5.83, 8.2, 11.56], [5.84, 4.03, 11.56], [4.35, 2.05, 11.59], [1.46, 3.96, 13.52], [2.93, 6.12, 13.61], [2.93, 1.97, 13.61], [1.46, 8.29, 13.7], [4.39, 1.9, 15.6], [5.85, 4.06, 15.69], [0.0, 8.22, 15.69], [4.39, 6.23, 15.78], [1.46, 8.14, 17.68], [2.93, 2.0, 17.76], [2.93, 6.16, 17.76], [1.46, 4.17, 17.85], [4.39, 6.08, 19.75], [0.0, 8.25, 19.84], [5.85, 4.09, 19.84], [4.39, 2.11, 19.93], [1.46, 4.02, 21.83], [2.93, 6.19, 21.92], [2.93, 2.03, 21.92], [1.46, 0.04, 22.01], [4.36, 1.94, 23.94], [0.0, 4.08, 24.01], [5.85, 8.28, 23.96], [4.41, 6.27, 24.08], [1.53, 8.2, 25.92], [2.97, 2.11, 26.18], [2.92, 6.15, 26.06], [1.43, 4.21, 26.22], [4.11, 6.04, 28.19], [5.38, 8.17, 27.55], [5.79, 4.23, 28.21], [4.44, 2.12, 28.38], [3.15, 2.79, 46.71], [3.15, 6.55, 46.72], [0.21, 4.67, 46.5], [0.23, 6.82, 43.91], [0.22, 2.51, 43.91], [3.15, 0.51, 44.08], [3.16, 2.63, 41.23], [3.15, 6.7, 41.23], [0.23, 4.67, 41.23], [0.23, 6.78, 38.49], [0.22, 2.55, 38.49], [3.15, 0.51, 38.49], [3.16, 2.63, 35.75], [3.15, 6.7, 35.74], [0.23, 4.67, 35.75], [0.19, 6.79, 32.95], [0.37, 2.36, 33.11], [3.21, 0.54, 33.1], [3.6, 3.64, 31.19], [2.22, 8.15, 29.9], [0.76, 4.66, 30.42]], "largest_force_eV_per_A": 0.021}, "notes_on_the_results": {"warnings": ["The joined cell has rearranged, moving an atom of Rb in Rb₂Se by 1.8 Å, and another search could end elsewhere."]}, "run_times": ["structure search with the learned potential PET-MAD and D3 (65 atoms): 129 s on 16 vCPUs (AMD EPYC).", "r²SCAN+rVV10 potentials and edges of a bulk crystal in our DFT code, 2 runs (3 to 4 atoms): 4 to 5 s each on 16 vCPUs (AMD EPYC).", "HSE06 band edges of a bulk crystal in our DFT code, 2 runs (3 to 4 atoms): 5 to 7 s each on 16 vCPUs (AMD EPYC).", "r²SCAN+rVV10 relaxation of a slab in our DFT code, 3 runs (21 to 65 atoms): 23 to 99 s each on 16 vCPUs (Intel Xeon).", "r²SCAN+rVV10 single point of a slab in our DFT code, 3 runs (21 to 65 atoms): 17 to 97 s each on 16 vCPUs (Intel Xeon)."]}